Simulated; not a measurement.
{"formula": "Cs3Ag(PO4)2", "space_group": "C2/m", "property": "Bader charges", "method": {"name": "r²SCAN, with Bader's analysis of the density", "program": "our DFT code", "known_error": "In our tests on over 100 crystals, our DFT code's and VASP's mean charges of an element differed by 0.01 e in the median, and by about 0.3 e at most, in perchlorates, where our DFT code's match a calculation with all the electrons."}, "notes": ["Sites are numbered by element in the order of the structure's list, and are given only where an element's atoms differ by 0.05 e or more.", "A Bader charge is not an oxidation state: in a salt it's usually smaller, and in an alloy it also counts how the atoms share the space.", "Our own script averages the atoms' charges, and gives any maximum of the density on a bond between two like atoms of a non-metal or metalloid to those atoms.", "The remaining notes are on the crystal's structure and ground state.", "In our tests on oxides and fluorides of Cu or Ag that is beyond divalent, the gap in r²SCAN was typically 45 to 65% narrower than HSE06's, which may itself be too wide."], "values": {"mean_charges_e": {"Cs": 0.9, "Ag": 1.24, "P": 3.83, "O": -1.45}, "charges_of_unlike_sites_e": {"O1": -1.57, "O2": -1.52, "O3": -1.35}, "mean_basin_volumes_Å3": {"Cs": 36.7, "Ag": 18.4, "P": 2.9, "O": 17.1}}, "structure": {"cell": {"a": 12.771, "b": 5.206, "c": 8.399, "beta": 97.21}, "sites": [["Cs", "2a", 0, 0, 0], ["Cs", "4i", 0.2887, 0, 0.7382], ["Ag", "2c", 0, 0, 0.5], ["P", "4i", 0.4135, 0, 0.2907], ["O", "4i", 0.326, 0, 0.395], ["O", "4i", 0.3785, 0, 0.1107], ["O", "8j", 0.0113, 0.2583, 0.6783]], "relaxed_in": "r²SCAN", "starting_structure": "a guess, made by putting other elements into another crystal's structure, and relaxing or resizing it with learned potentials"}, "ground_state": {"method": "r²SCAN", "program": "our DFT code", "energy_above_hull_meV_per_atom": 0, "magnetic_order": "none"}, "notes_on_the_results": {"notes": ["The basins leave out 2% of the cell, where the density is under 0.001 electrons per bohr³."]}, "run_times": {"this_property": ["Our DFT code, r²SCAN single point with Bader charges (14 atoms, 162 k-points): 9 s on 16 vCPUs (AMD EPYC)."]}}